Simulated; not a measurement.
{"material": "I-42d AgAlSe₂(101) on P-4m2 AlInAs₂(100) [zincblende (110)]", "family": "junctions of semiconductors and insulators", "design": {"substrate": "AlInAs2", "film": "AgAlSe2", "fit": 1}, "method": "One abrupt interface between two stoichiometric slabs in vacuum, at 0 K, with the film strained to the substrate. Indices are on the axes of each space group's standard setting. Each crystal was relaxed beforehand in r²SCAN+rVV10 in VASP. The learned potential PET-MAD ranked its faces and endings, and with D3 chose the arrangement, and but for magnetic metals and some other magnets set the film's thinning and inner displacements and each slab's far face, which DFT holds as they are. r²SCAN+rVV10 in our DFT code (PAW, 480 eV, dipole correction) relaxed up to 6 Å on each side of the interface, and the same atoms of each slab alone, for up to three pairs of endings. The values are those of the pair with the highest work of separation less the cost of its two cuts, which is the potential's less what the bare slabs gain in DFT. Band edges are those of the unstrained bulk crystals in HSE06, plus any spin–orbit shift from r²SCAN in VASP, lined up by the atoms' potentials in each slab's middle, and followed to the interface along any field there.", "check_against_measurements": {"summary": "The valence offsets were compared with published measurements on 103 pairs, whatever face was measured, and the conduction offsets on 40, many of them derived from measured gaps. They were 0.91 and 0.93 eV off (root mean square). Half of the valence offsets were within 0.38 eV, but 19 missed by over 1 eV, and the worst by 3.9 eV. Sorted afterwards, those with a face that is said to be made neutral by a partly filled plane, or with a warning of a field, did no better than predicting no change, and those with a gap of over 6 eV were about 1.2 eV off. The work and the dipole are unchecked. About a fifth of the library was added after this comparison: most of its magnets, ordered alloys and semimetals, every crystal of over 24 atoms, and those with Pr, Nd or a noble gas.", "properties": {"valence offset": {"bar": "missed, with a mean error in a change of 0.92 eV, against a bar of 0.35 and 1.76 for predicting no change", "least_change_taken_as_resolved": "0.95 eV"}, "conduction offset": {"bar": "missed, with a mean error in a change of 0.70 eV, against a bar of 0.35 and 1.42 for predicting no change", "least_change_taken_as_resolved": "0.95 eV"}}}, "known_limit": "Our DFT code often warns that a k-mesh, which is shifted off Γ, lacks the crystal's symmetry. For 107 bulk crystals with that warning, the HSE06 gaps were within 0.1 eV of VASP's. Its effect on the slabs is untested.", "warnings": ["Under this face, AlInAs₂'s ordered cell has planes with unlike shares of In and Al, where a random alloy's are alike. So its bare levels and the values belong to this ordering and ending, and needn't be the alloy's.", "AlInAs₂ is a small ordered cell, which stands for a crystal whose mixed atoms are usually disordered. Its gap and band edges may differ from a random one's by a few tenths of an eV.", "Nothing tests how far the two crystals would react in time, or whether this interface could be grown. Other faces, endings or oxygen contents can give very different values."], "caution": "Some of these results are doubtful; see the notes after them.", "substrate": {"formula": "AlInAs2", "space_group": "P-4m2", "lattice_lengths_A": [4.14, 4.14, 5.898], "face": "(100)", "cells_in_the_ending": 1, "outer_planes_before_relaxing": "AlAs, InAs at 2.1 Å", "on_the_relaxed_bare_face": "each element's outermost atom lies at a depth of 0.0 Å for As, 0.8 Å for Al and 2.2 Å for In", "hse06_gap_eV": 1.4, "r2scan_rvv10_gap_without_spin_orbit_coupling_eV": 1.22, "spin_orbit_coupling_included": true, "bare_ionisation_energy_eV": 5.45, "bare_electron_affinity_eV": 4.05}, "film": {"formula": "AgAlSe2", "space_group": "I-42d", "lattice_lengths_A": [5.976, 5.976, 10.875], "face": "(101)", "cells_in_the_ending": 1, "outer_planes_before_relaxing": "Ag, Se at 0.7 Å, Ag at 1.3 Å, Se at 2.2 Å", "on_the_relaxed_bare_face": "each element's outermost atom lies at a depth of 0.0 Å for Se, 0.6 Å for Ag and 2.2 Å for Al", "note": "The lattice lengths are the unstrained crystal's, and the bare levels the strained film's.", "hse06_gap_eV": 2.31, "r2scan_rvv10_gap_without_spin_orbit_coupling_eV": 1.78, "spin_orbit_coupling_included": true, "bare_ionisation_energy_eV": 6.16, "bare_electron_affinity_eV": 3.85}, "fit": "2 cells of AgAlSe₂(101) on 3 of AlInAs₂(100), with [010] along [001], in 73.3 Å² and 136 atoms; the film is strained by +0.1% and −1.3% in the plane and +0.8% along its normal", "values": {"valence_offset_eV": -0.66, "conduction_offset_eV": 0.26, "work_of_separation_J_per_m2": 0.65, "shortest_distance_across_A": 2.43, "interface_dipole_eV": 0.05, "alignment": "straddling (type I), with the lower conduction edge in AlInAs₂ and the higher valence edge in AlInAs₂"}, "standard_errors": {}, "definitions": {"valence_offset_eV": "The film's valence edge less the substrate's.", "conduction_offset_eV": "The film's conduction edge less the substrate's.", "work_of_separation_J_per_m2": "The energy to part the interface into two relaxed slabs, with the film still strained.", "shortest_distance_across_A": "The shortest distance between an atom of the substrate and one of the film.", "interface_dipole_eV": "How far joining raises the film's levels against the substrate's, from where a common vacuum level puts them."}, "search": ["the learned potential PET-MAD, with D3's dispersion, relaxed 64 placings of 4 pairs of endings, and has a work of separation of 0.62 J/m² for this one", "AlInAs₂ ends, before relaxing and in one cell of its face, in AlAs, InAs at 2.1 Å", "AgAlSe₂ ends, before relaxing and in one cell of its face, in Ag, Se at 0.7 Å, Ag at 1.3 Å, Se at 2.2 Å", "AlInAs₂'s indices are on its ordered cell's axes, and its (100) is the (110) face of its parent zincblende"], "other_endings": ["in the same DFT with AgAlSe₂ ending in Se, Al at 0.5 Å, Se at 1.1 Å, Al at 1.8 Å, which ranks 0.07 J/m² behind: valence offset −0.78 eV, conduction offset +0.13 eV, dipole +0.16 eV and work of separation 0.59 J/m², with a bare ionisation energy of 6.39 eV for AgAlSe₂ and Al–As nearest across (its joined cell's furthest atom, of Se, moved 0.48 Å)", "in the same DFT with AlInAs₂ ending in InAs, AlAs at 2.1 Å and AgAlSe₂ ending in Se, Al at 0.5 Å, Se at 1.1 Å, Al at 1.8 Å, which ranks 0.14 J/m² behind: valence offset −0.71 eV, conduction offset +0.21 eV, dipole +0.35 eV and work of separation 0.52 J/m², with a bare ionisation energy of 5.33 eV for AlInAs₂, a bare ionisation energy of 6.39 eV for AgAlSe₂ and Se–As nearest across (its joined cell's furthest atom, of In, moved 0.52 Å)"], "bonding": "shortest distance across 2.43 Å (Se–Al, the film's atom first); contacts within 1.17 times their covalent radii and 0.7 Å of both atoms' shortest: Se–Al 2.7 per nm² at 2.43–2.48 Å, Ag–As 5.5 per nm² at 2.51–2.80 Å, Ag–Al 1.4 per nm² at 2.99 Å", "structure": {"cell_A": [[0.0, 5.898, 0.0], [-12.419, 0.0, 0.0], [0.0, 0.0, 57.6]], "symbols": "In As Al As In As Al As In As Al As In As Al As In As Al As In As Al As In As Al As In As Al As In As Al As In As Al As In As Al As In As Al As In As Al As In As Al As In As Al As In As Al As In As Al As In As Al As Se Al Se Al Se Ag Se Ag Se Al Se Al Se Ag Se Ag Se Al Se Al Se Ag Se Ag Se Al Se Al Se Ag Se Ag Se Al Se Al Se Ag Se Ag Se Al Se Al Se Ag Se Ag Se Al Se Al Se Ag Se Ag Se Al Se Al Se Ag Se Ag", "substrate_atoms": 72, "positions_from_the_learned_potential_A": [[-8.28, 5.46, 7.21], [-6.21, 4.08, 6.56], [-6.21, 2.95, 8.74], [-8.28, 1.6, 8.81], [-8.28, 5.88, 10.9], [-6.21, 4.27, 10.86], [-6.21, 2.95, 12.95], [-8.28, 1.6, 12.95], [-8.28, 0.0, 15.02], [-6.21, 4.3, 15.02], [-6.21, 2.95, 17.09], [-8.28, 1.6, 17.09], [-8.28, 0.0, 19.16], [-6.21, 4.3, 19.16], [-6.21, 2.95, 21.23], [-8.28, 1.6, 21.23], [-8.28, 0.0, 23.3], [-6.21, 4.3, 23.3], [-6.18, 2.91, 25.31], [-8.3, 1.64, 25.32], [-8.36, 5.87, 27.31], [-6.23, 4.37, 27.29], [-6.22, 2.67, 28.95], [-8.21, 1.43, 29.43], [-4.14, 5.46, 7.21], [-2.07, 4.08, 6.56], [-2.07, 2.95, 8.74], [-4.14, 1.6, 8.81], [-4.14, 5.88, 10.9], [-2.07, 4.27, 10.86], [-2.07, 2.95, 12.95], [-4.14, 1.6, 12.95], [-4.14, 0.0, 15.02], [-2.07, 4.3, 15.02], [-2.07, 2.95, 17.09], [-4.14, 1.6, 17.09], [-4.14, 0.0, 19.16], [-2.07, 4.3, 19.16], [-2.07, 2.95, 21.23], [-4.14, 1.6, 21.23], [-4.14, 0.0, 23.3], [-2.07, 4.3, 23.3], [-2.07, 2.93, 25.35], [-4.12, 1.56, 25.42], [-4.1, 5.89, 27.56], [-2.03, 4.3, 27.41], [-2.08, 3.07, 29.52], [-4.15, 1.71, 29.6], [-0.0, 5.46, 7.21], [-10.35, 4.08, 6.56], [-10.35, 2.95, 8.74], [-12.42, 1.6, 8.81], [-12.42, 5.88, 10.9], [-10.35, 4.27, 10.86], [-10.35, 2.95, 12.95], [0.0, 1.6, 12.95], [0.0, 0.0, 15.02], [-10.35, 4.3, 15.02], [-10.35, 2.95, 17.09], [0.0, 1.6, 17.09], [0.0, 0.0, 19.16], [-10.35, 4.3, 19.16], [-10.35, 2.95, 21.23], [0.0, 1.6, 21.23], [0.0, 0.0, 23.3], [-10.35, 4.3, 23.3], [-10.38, 2.97, 25.38], [-12.42, 1.59, 25.39], [-0.0, 0.04, 27.51], [-10.39, 4.26, 27.51], [-10.26, 2.73, 29.5], [-12.42, 1.55, 29.65], [-10.79, 0.25, 51.04], [-9.06, 1.27, 49.92], [-6.95, 0.31, 50.22], [-5.18, 1.67, 49.37], [-9.44, 3.26, 48.76], [-7.36, 4.79, 48.06], [-5.64, 2.9, 47.34], [-9.92, 1.64, 46.74], [-7.91, 0.17, 45.82], [-6.09, 1.65, 45.37], [-10.39, 3.32, 44.71], [-8.49, 4.6, 44.04], [-6.67, 3.12, 43.58], [-10.88, 1.66, 42.71], [-8.96, 5.86, 42.07], [-7.04, 1.65, 41.41], [-11.24, 3.12, 40.55], [-9.42, 4.6, 40.09], [-7.51, 3.32, 39.43], [-5.61, 4.6, 38.76], [-10.0, 0.17, 38.3], [-8.0, 1.66, 37.44], [-6.08, 5.86, 36.79], [-10.42, 4.65, 36.13], [-8.38, 3.22, 35.33], [-6.58, 4.68, 34.78], [-10.81, 0.38, 34.09], [-9.02, 1.89, 33.47], [-7.08, 0.43, 33.1], [-11.55, 5.88, 31.54], [-9.93, 3.48, 31.79], [-8.49, 5.43, 31.03], [-4.58, 3.2, 51.04], [-2.85, 4.22, 49.92], [-0.74, 3.26, 50.22], [-11.39, 4.62, 49.37], [-3.23, 0.31, 48.76], [-1.15, 1.84, 48.06], [-11.85, 5.84, 47.34], [-3.71, 4.59, 46.74], [-1.7, 3.12, 45.82], [-12.3, 4.6, 45.37], [-4.18, 0.37, 44.71], [-2.28, 1.65, 44.04], [-0.46, 0.17, 43.58], [-4.67, 4.61, 42.71], [-2.75, 2.91, 42.07], [-0.83, 4.6, 41.41], [-5.03, 0.17, 40.55], [-3.21, 1.65, 40.09], [-1.3, 0.37, 39.43], [-11.82, 1.65, 38.76], [-3.79, 3.12, 38.3], [-1.79, 4.61, 37.44], [-12.29, 2.91, 36.79], [-4.14, 1.64, 36.12], [-2.2, 0.06, 35.2], [-0.32, 1.54, 34.89], [-4.74, 3.28, 34.12], [-2.7, 4.34, 33.45], [-0.8, 3.0, 33.14], [-4.97, 1.66, 31.98], [-2.99, 4.76, 31.1], [-1.82, 1.06, 31.71]], "relaxed_positions_A": [[-8.28, 5.46, 7.21], [-6.21, 4.08, 6.56], [-6.21, 2.95, 8.74], [-8.28, 1.6, 8.81], [-8.28, 5.88, 10.9], [-6.21, 4.27, 10.86], [-6.21, 2.95, 12.95], [-8.28, 1.6, 12.95], [-8.28, 0.0, 15.02], [-6.21, 4.3, 15.02], [-6.21, 2.95, 17.09], [-8.28, 1.6, 17.09], [-8.28, 0.0, 19.16], [-6.21, 4.3, 19.16], [-6.21, 2.95, 21.23], [-8.28, 1.6, 21.23], [-8.28, 0.0, 23.3], [-6.21, 4.3, 23.3], [-6.18, 2.91, 25.31], [-8.3, 1.64, 25.32], [-8.36, 5.87, 27.31], [-6.22, 4.38, 27.29], [-6.23, 2.67, 28.96], [-8.21, 1.41, 29.45], [-4.14, 5.46, 7.21], [-2.07, 4.08, 6.56], [-2.07, 2.95, 8.74], [-4.14, 1.6, 8.81], [-4.14, 5.88, 10.9], [-2.07, 4.27, 10.86], [-2.07, 2.95, 12.95], [-4.14, 1.6, 12.95], [-4.14, 0.0, 15.02], [-2.07, 4.3, 15.02], [-2.07, 2.95, 17.09], [-4.14, 1.6, 17.09], [-4.14, 0.0, 19.16], [-2.07, 4.3, 19.16], [-2.07, 2.95, 21.23], [-4.14, 1.6, 21.23], [-4.14, 0.0, 23.3], [-2.07, 4.3, 23.3], [-2.07, 2.94, 25.36], [-4.12, 1.56, 25.42], [-4.1, 5.9, 27.58], [-2.03, 4.31, 27.42], [-2.09, 3.07, 29.54], [-4.15, 1.71, 29.62], [-0.0, 5.46, 7.21], [-10.35, 4.08, 6.56], [-10.35, 2.95, 8.74], [-12.42, 1.6, 8.81], [-12.42, 5.88, 10.9], [-10.35, 4.27, 10.86], [-10.35, 2.95, 12.95], [0.0, 1.6, 12.95], [0.0, 0.0, 15.02], [-10.35, 4.3, 15.02], [-10.35, 2.95, 17.09], [0.0, 1.6, 17.09], [0.0, 0.0, 19.16], [-10.35, 4.3, 19.16], [-10.35, 2.95, 21.23], [0.0, 1.6, 21.23], [0.0, 0.0, 23.3], [-10.35, 4.3, 23.3], [-10.38, 2.97, 25.39], [-12.42, 1.59, 25.38], [-0.0, 0.05, 27.51], [-10.39, 4.26, 27.52], [-10.26, 2.74, 29.51], [-12.42, 1.56, 29.65], [-10.78, 0.24, 51.06], [-9.05, 1.25, 49.94], [-6.93, 0.29, 50.24], [-5.16, 1.65, 49.39], [-9.43, 3.24, 48.78], [-7.35, 4.77, 48.07], [-5.63, 2.88, 47.36], [-9.91, 1.63, 46.76], [-7.9, 0.16, 45.84], [-6.08, 1.63, 45.39], [-10.38, 3.31, 44.73], [-8.47, 4.58, 44.06], [-6.66, 3.1, 43.6], [-10.87, 1.64, 42.73], [-8.95, 5.84, 42.09], [-7.03, 1.63, 41.43], [-11.23, 3.1, 40.57], [-9.41, 4.58, 40.11], [-7.5, 3.31, 39.45], [-5.59, 4.58, 38.78], [-9.99, 0.15, 38.32], [-7.99, 1.64, 37.45], [-6.07, 5.84, 36.81], [-10.43, 4.66, 36.13], [-8.38, 3.21, 35.35], [-6.58, 4.66, 34.8], [-10.81, 0.38, 34.08], [-9.01, 1.88, 33.48], [-7.07, 0.41, 33.11], [-11.53, 5.88, 31.52], [-9.92, 3.47, 31.81], [-8.49, 5.41, 31.06], [-4.57, 3.19, 51.06], [-2.84, 4.2, 49.94], [-0.73, 3.24, 50.24], [-11.37, 4.6, 49.39], [-3.22, 0.29, 48.78], [-1.14, 1.82, 48.07], [-11.84, 5.83, 47.36], [-3.7, 4.58, 46.76], [-1.69, 3.1, 45.84], [-12.29, 4.58, 45.39], [-4.17, 0.36, 44.73], [-2.26, 1.63, 44.06], [-0.45, 0.15, 43.6], [-4.66, 4.59, 42.73], [-2.74, 2.89, 42.09], [-0.82, 4.58, 41.43], [-5.02, 0.16, 40.57], [-3.2, 1.63, 40.11], [-1.29, 0.36, 39.45], [-11.8, 1.63, 38.78], [-3.78, 3.1, 38.32], [-1.78, 4.59, 37.45], [-12.28, 2.89, 36.81], [-4.14, 1.64, 36.13], [-2.2, 0.05, 35.21], [-0.33, 1.53, 34.9], [-4.74, 3.27, 34.13], [-2.7, 4.33, 33.45], [-0.8, 3.0, 33.15], [-4.94, 1.62, 32.02], [-3.0, 4.75, 31.11], [-1.81, 1.06, 31.73]], "largest_force_eV_per_A": 0.015}, "notes_on_the_results": {"warnings": ["The joined cell has rearranged, moving an atom of Ag in AgAlSe₂ by 1.5 Å, and another search could end elsewhere."]}, "run_times": ["structure search with the learned potential PET-MAD and D3 (136 atoms): 407 s on 16 vCPUs (AMD EPYC).", "r²SCAN+rVV10 potentials and edges of a bulk crystal in our DFT code, 2 runs (4 to 8 atoms): 4 to 6 s each on 16 vCPUs (AMD EPYC).", "HSE06 band edges of a bulk crystal in our DFT code, 2 runs (4 to 8 atoms): 7 to 9 s each on 16 vCPUs (AMD EPYC).", "r²SCAN+rVV10 relaxation of a slab in our DFT code, 7 runs (64 to 136 atoms): 51 to 782 s each on 16 vCPUs (AMD EPYC).", "r²SCAN+rVV10 single point of a slab in our DFT code, 7 runs (64 to 136 atoms): 41 to 268 s each on 16 vCPUs (AMD EPYC, Intel Xeon)."]}